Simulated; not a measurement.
{"formula": "Sc5ZnIn3", "space_group": "P6_3/mcm", "property": "plasma frequency and Fermi velocity", "method": {"name": "r²SCAN", "program": "The DFT code and BoltzTraP2 26.3.1", "known_error": "In our tests on 28 metals, its plasma frequencies missed the measured ones by 13% in the median and were mostly too high, most of all in the magnets Fe and FeSn, at 1.7 and 2.6 times the measured."}, "notes": ["BoltzTraP2 interpolated the bands from 5280 irreducible k-points. The sums over the Fermi surface are at 300 K, without spin–orbit coupling. The plasma frequency is Drude's, unscreened. All electrons are taken to have one mean free path λ, which isn't calculated. Correlations that make electrons heavier are left out."], "structure": {"cell": {"a": 8.628, "c": 6.219}, "sites": [["Sc", "4d", "1/3", "2/3", 0], ["Sc", "6g", 0.2735, 0, 0.25], ["Zn", "2b", 0, 0, 0], ["In", "6g", 0.6196, 0, 0.25]], "relaxed_in": "r²SCAN", "starting_structure": "a guess, made by putting other elements into another crystal's structure, and relaxing or resizing it with learned potentials"}, "values": {"plasma_frequency_eV": 1.68, "rms_fermi_velocity_1e5_m_per_s": 1.78, "resistivity_times_mean_free_path_1e-16_ohm_m2": 34.9, "lowest_plasma_frequency_eV": 1.55, "highest_plasma_frequency_eV": 1.92, "resistivity_times_mean_free_path_along_best_axis_1e-16_ohm_m2": 28.6, "resistivity_times_mean_free_path_along_worst_axis_1e-16_ohm_m2": 39.3}, "ground_state": {"method": "r²SCAN", "program": "dft", "energy_above_hull_meV_per_atom": 9, "magnetic_order": "none"}, "notes_on_the_results": {"notes": ["The plasma frequency is 1.55 eV in the ab plane and 1.92 along c, with a root mean square of 1.68. On their own k-mesh, these sums have 0.77 states per eV and atom at the Fermi level.", "The resistivity times λ is 39.3 × 10⁻¹⁶ Ω m² in the ab plane and 28.6 along c, with a harmonic mean of 34.9."]}, "run_times": {"this_property": ["r²SCAN single point with band energies, 17 runs (18 atoms, 175 k-points): from 11 s (bands at 35 k-points) to 1.9 min (bands at 1,320 k-points) on 16 vCPUs (AMD EPYC), summing to 16 min.", "BoltzTraP2, band interpolation and Boltzmann transport, 6 runs (18 atoms): from 2 s (13 bands, 35 irreducible k-points) to 44 s (14 bands, 2,002 irreducible k-points) on 4 vCPUs (AMD EPYC), summing to 65 s.", "BoltzTraP2, band interpolation and Boltzmann transport (18 atoms, 14 bands, 5,280 irreducible k-points): 2.9 min on 32 vCPUs (AMD EPYC).", "Together these used 5.8 vCPU-hours."]}}